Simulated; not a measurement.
{"formula": "Fr6IBr5", "space_group": "C2/m", "property": "orbital make-up of the electronic states", "method": {"name": "r²SCAN+rVV10, with Löwdin's projections of the states", "program": "our DFT code", "known_error": "In our tests on 61 crystals, our DFT code and VASP agreed within 0.05 eV on a centre and 1 point on a share nine times in ten, but another choice of orbitals often changes a share by 10 to 60% of itself, and typically moves a centre by 0.1 eV, or by 0.3 for an early metal's d and 0.7 for a metal's p."}, "notes": ["Our DFT code projects the states on free atoms' orbitals, made orthogonal by Löwdin's method, and our own script averages over energy, so counts and shares are approximate.", "A shell's centre is the mean energy of the middle 80% of its filled states, over all its element's atoms, and its marks are the means around their 10% and 90% points. Its count includes its share of the bonds, so a formally empty shell has one too.", "Energies are from the valence-band top, and states are counted down to −17 eV. A shell may have gaps between its marks, so its centre is a mean and needn't be a level. Weight in a distant band can pull a mark far out, and the centre too.", "The shares of the highest filled and the lowest empty state are means over any states that are degenerate with them. Those within 0.3 eV can differ, since a flatter band nearby can outweigh that state.", "These states are calculated without spin–orbit coupling, which would split Br 4p and I 5p.", "The remaining notes are on the crystal's structure and ground state.", "Nearly all the compounds of Fr from which the hull is built are copies of like elements' compounds, so a missing competing phase is likelier than usual.", "The gap of a halide in r²SCAN+rVV10 is typically 25 to 35% too narrow, by our tests.", "With spin–orbit coupling a gap in r²SCAN+rVV10 is usually too narrow, so it needn't be nearer the real one than the gap without."], "caution": "Some of these results are doubtful; see the notes after them.", "structure": {"cell": {"a": 9.111, "b": 15.795, "c": 9.123, "beta": 109.55}, "sites": [["Fr", "4i", 0.2609, 0, 0.7464], ["Fr", "8j", 0.2415, 0.3276, 0.7428], ["I", "2a", 0, 0, 0], ["Br", "2d", 0, 0.5, 0.5], ["Br", "4g", 0, 0.3317, 0], ["Br", "4h", 0, 0.1614, 0.5]], "relaxed_in": "r²SCAN+rVV10", "starting_structure": "a guess, made by putting other elements into another crystal's structure, with its cell estimated from like compounds, by learned potentials and a fit to DFT's volumes"}, "values": {"filled_shells": {"I 5p": {"electrons_per_atom": 5.7, "centre_eV": -0.13, "lower_mark_eV": -0.7, "upper_mark_eV": 0.0}, "Br 4p": {"electrons_per_atom": 5.8, "centre_eV": -0.56, "lower_mark_eV": -0.9, "upper_mark_eV": -0.3}}, "shares_within_0.3_eV_of_the_valence_band_top_percent": {"I 5p": 74, "Br 4p": 21, "the rest": 6}, "shares_within_0.3_eV_of_the_conduction_band_bottom_percent": {"Br 4p": 1, "the rest": 98}, "shares_of_the_highest_filled_state_percent": {"I 5p": 74, "Br 4p": 20, "the rest": 6}, "shares_of_the_lowest_empty_state_percent": {"the rest": 100}}, "ground_state": {"method": "r²SCAN+rVV10", "program": "our DFT code", "energy_above_hull_meV_per_atom": 59, "magnetic_order": "none"}, "notes_on_the_results": {"notes": ["The rest of the states lies in shells that aren't named, such as most elements' outer s, or in no orbital, as between the atoms. At the conduction-band bottom it is so large that the named shells are a poor description. Most metals' empty p shells aren't projected on, so their neighbours' counts and shares take in part of that weight."]}, "run_times": {"this_property": ["Our DFT code, r²SCAN+rVV10 single point with density of states (12 atoms, 48 k-points, 448-point k-mesh for the density of states): 2.0 min on 16 vCPUs (Intel Xeon)."]}}